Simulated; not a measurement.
{"material": "Pmn2₁ Cu₂HgSiSe₄(010) on P3₁21 Se(10-10)", "family": "junctions of semiconductors and insulators", "design": {"substrate": "Se", "film": "Cu2HgSiSe4", "fit": 1}, "method": "One abrupt interface between two stoichiometric slabs in vacuum, at 0 K, with the film strained to the substrate. Indices are on the axes of each space group's standard setting. Each crystal was relaxed beforehand in r²SCAN+rVV10 in VASP. The learned potential PET-MAD ranked its faces and endings, and with D3 chose the arrangement, and but for magnetic metals and some other magnets set the film's thinning and inner displacements and each slab's far face, which DFT holds as they are. r²SCAN+rVV10 in our DFT code (PAW, 480 eV, dipole correction) relaxed up to 6 Å on each side of the interface, and the same atoms of each slab alone, for up to three pairs of endings. The values are those of the pair with the highest work of separation less the cost of its two cuts, which is the potential's less what the bare slabs gain in DFT. Band edges are those of the unstrained bulk crystals in HSE06, plus any spin–orbit shift from r²SCAN in VASP, lined up by the atoms' potentials in each slab's middle, and followed to the interface along any field there.", "check_against_measurements": {"summary": "The valence offsets were compared with published measurements on 103 pairs, whatever face was measured, and the conduction offsets on 40, many of them derived from measured gaps. They were 0.91 and 0.93 eV off (root mean square). Half of the valence offsets were within 0.38 eV, but 19 missed by over 1 eV, and the worst by 3.9 eV. Sorted afterwards, those with a face that is said to be made neutral by a partly filled plane, or with a warning of a field, did no better than predicting no change, and those with a gap of over 6 eV were about 1.2 eV off. The work and the dipole are unchecked. About a fifth of the library was added after this comparison: most of its magnets, ordered alloys and semimetals, every crystal of over 24 atoms, and those with Pr, Nd or a noble gas.", "properties": {"valence offset": {"bar": "missed, with a mean error in a change of 0.92 eV, against a bar of 0.35 and 1.76 for predicting no change", "least_change_taken_as_resolved": "0.95 eV"}, "conduction offset": {"bar": "missed, with a mean error in a change of 0.70 eV, against a bar of 0.35 and 1.42 for predicting no change", "least_change_taken_as_resolved": "0.95 eV"}}}, "warnings": ["Spin–orbit coupling may close or invert Cu₂HgSiSe₄'s gap, which these edges don't allow for, so they may be out by a few tenths of an eV.", "Nothing tests how far the two crystals would react in time, or whether this interface could be grown. Other faces, endings or oxygen contents can give very different values."], "substrate": {"formula": "Se", "space_group": "P3_121", "lattice_lengths_A": [4.312, 4.312, 5.031], "face": "(10-10)", "cells_in_the_ending": 1, "outer_planes_before_relaxing": "Se, Se at 0.9 Å, Se at 1.7 Å", "hse06_gap_eV": 1.57, "r2scan_rvv10_gap_without_spin_orbit_coupling_eV": 1.09, "spin_orbit_coupling_included": true, "bare_ionisation_energy_eV": 5.42, "bare_electron_affinity_eV": 3.84}, "film": {"formula": "Cu2HgSiSe4", "space_group": "Pmn2_1", "lattice_lengths_A": [8.003, 6.772, 6.574], "face": "(010)", "cells_in_the_ending": 1, "outer_planes_before_relaxing": "Cu₂Se₂, SiSe at 1.0 Å, HgSe at 1.3 Å", "on_the_relaxed_bare_face": "each element's outermost atom lies at a depth of 0.0 Å for Se, 0.8 Å for Cu, 1.1 Å for Si and 1.2 Å for Hg", "note": "The lattice lengths are the unstrained crystal's, and the bare levels the strained film's.", "hse06_gap_eV": 1.04, "r2scan_rvv10_gap_without_spin_orbit_coupling_eV": 0.31, "spin_orbit_coupling_included": true, "bare_ionisation_energy_eV": 5.54, "bare_electron_affinity_eV": 4.51}, "fit": "2 cells of Cu₂HgSiSe₄(010) on 5 of Se(10-10), with [001] along [1-21-3], in 108.5 Å² and 218 atoms; the film is strained by +4.1% and −1.0% in the plane and −1.4% along its normal", "values": {"valence_offset_eV": -0.02, "conduction_offset_eV": -0.55, "work_of_separation_J_per_m2": 0.24, "shortest_distance_across_A": 2.43, "interface_dipole_eV": 0.11, "alignment": "between types I and II, as the two valence edges are nearly level"}, "standard_errors": {}, "definitions": {"valence_offset_eV": "The film's valence edge less the substrate's.", "conduction_offset_eV": "The film's conduction edge less the substrate's.", "work_of_separation_J_per_m2": "The energy to part the interface into two relaxed slabs, with the film still strained.", "shortest_distance_across_A": "The shortest distance between an atom of the substrate and one of the film.", "interface_dipole_eV": "How far joining raises the film's levels against the substrate's, from where a common vacuum level puts them."}, "search": ["the learned potential PET-MAD, with D3's dispersion, relaxed 32 placings, and has a work of separation of 0.25 J/m² for this one", "Se ends, before relaxing and in one cell of its face, in Se, Se at 0.9 Å, Se at 1.7 Å", "Cu₂HgSiSe₄ ends, before relaxing and in one cell of its face, in Cu₂Se₂, SiSe at 1.0 Å, HgSe at 1.3 Å"], "other_endings": [], "bonding": "shortest distance across 2.43 Å (Cu–Se, the film's atom first); contacts within 1.17 times their covalent radii and 0.7 Å of both atoms' shortest: Cu–Se 0.9 per nm² at 2.43 Å", "structure": {"cell_A": [[4.312, 5.031, 0.0], [-12.936, 10.062, 0.0], [0.0, 0.0, 61.44]], "symbols": "Se Se Se Se Se Se Se Se Se Se Se Se Se Se Se Se Se Se Se Se Se Se Se Se Se Se Se Se Se Se Se Se Se Se Se Se Se Se Se Se Se Se Se Se Se Se Se Se Se Se Se Se Se Se Se Se Se Se Se Se Se Se Se Se Se Se Se Se Se Se Se Se Se Se Se Se Se Se Se Se Se Se Se Se Se Se Se Se Se Se Se Se Cu Cu Se Si Hg Se Se Hg Si Se Cu Cu Se Se Se Se Cu Cu Se Si Hg Se Se Hg Si Se Cu Cu Se Se Se Se Cu Cu Se Si Hg Se Se Hg Si Se Cu Cu Se Se Se Se Cu Cu Se Si Hg Se Se Hg Si Se Cu Cu Se Se Se Se Cu Cu Se Si Hg Se Se Hg Si Se Cu Cu Se Se Se Se Cu Cu Se Si Hg Se Se Hg Si Se Cu Cu Se Se Se Se Cu Cu Se Si Hg Se Se Hg Si Se Cu Cu Se Se Se Se Cu Cu Se Si Hg Se Se Hg Si Se Cu Cu Se Se", "substrate_atoms": 90, "positions_from_the_learned_potential_A": [[-6.02, 9.96, 6.84], [-7.44, 11.66, 7.62], [-10.32, 8.29, 8.53], [-8.17, 10.05, 10.72], [-5.29, 11.74, 11.56], [-8.13, 13.42, 12.41], [-5.98, 10.06, 14.45], [-7.45, 11.74, 15.3], [-10.29, 8.39, 16.15], [-8.13, 10.06, 18.18], [-5.29, 11.74, 19.03], [-8.13, 13.42, 19.88], [-5.98, 10.06, 21.91], [-7.43, 11.76, 22.72], [-10.31, 8.4, 23.6], [-8.16, 10.31, 25.74], [-5.02, 11.97, 26.82], [-8.21, 13.56, 27.66], [-1.71, 4.93, 6.84], [-3.13, 6.63, 7.62], [-1.69, 8.29, 8.53], [-3.86, 5.02, 10.72], [-0.98, 6.71, 11.56], [-3.82, 8.39, 12.41], [-1.66, 5.03, 14.45], [-3.14, 6.71, 15.3], [-1.66, 8.39, 16.15], [-3.82, 5.03, 18.18], [-0.98, 6.71, 19.03], [-3.82, 8.39, 19.88], [-1.66, 5.03, 21.91], [-3.12, 6.71, 22.79], [-1.68, 8.4, 23.62], [-3.83, 5.0, 25.85], [-1.12, 6.69, 26.53], [-3.78, 8.4, 27.74], [-6.02, 4.93, 6.84], [-7.44, 6.63, 7.62], [-6.0, 8.29, 8.53], [-3.86, 10.05, 10.72], [-5.29, 6.71, 11.56], [-8.13, 8.39, 12.41], [-5.98, 5.03, 14.45], [-7.45, 6.71, 15.3], [-5.98, 8.39, 16.15], [-3.82, 10.06, 18.18], [-5.29, 6.71, 19.03], [-8.13, 8.39, 19.88], [-5.98, 5.03, 21.91], [-7.42, 6.71, 22.83], [-6.0, 8.42, 23.64], [-3.81, 10.15, 26.01], [-5.19, 6.72, 26.69], [-7.69, 8.62, 27.28], [-10.33, 9.96, 6.84], [1.18, 1.6, 7.62], [2.62, 3.26, 8.53], [-12.48, 10.05, 10.72], [-9.61, 11.74, 11.56], [0.49, 3.35, 12.41], [-10.29, 10.06, 14.45], [1.17, 1.68, 15.3], [2.65, 3.35, 16.15], [-12.44, 10.06, 18.18], [-9.61, 11.74, 19.03], [0.49, 3.35, 19.88], [-10.29, 10.06, 21.91], [1.19, 1.68, 22.8], [2.63, 3.37, 23.62], [-12.46, 10.13, 25.91], [-9.61, 11.85, 26.87], [0.26, 3.5, 27.4], [2.6, 4.93, 6.84], [1.18, 6.63, 7.62], [-1.69, 3.26, 8.53], [0.46, 5.02, 10.72], [-0.98, 1.68, 11.56], [-3.82, 3.35, 12.41], [2.65, 5.03, 14.45], [1.17, 6.71, 15.3], [-1.66, 3.35, 16.15], [0.49, 5.03, 18.18], [-0.98, 1.68, 19.03], [-3.82, 3.35, 19.88], [2.65, 5.03, 21.91], [1.18, 6.71, 22.73], [-1.68, 3.36, 23.61], [0.36, 5.07, 25.62], [-1.07, 1.73, 26.58], [-4.04, 3.28, 27.49], [2.48, 4.48, 54.6], [-7.62, 12.23, 54.6], [-0.48, 1.17, 53.78], [-10.4, 8.75, 53.78], [-11.08, 11.01, 53.91], [-9.57, 12.74, 53.5], [0.18, 5.17, 53.39], [-1.67, 3.16, 53.28], [-9.24, 13.15, 51.25], [-11.76, 10.12, 51.38], [-2.06, 2.64, 51.09], [0.75, 5.94, 50.85], [1.71, 3.86, 50.16], [-7.99, 11.44, 50.14], [-0.05, 2.19, 50.05], [-9.42, 9.5, 50.03], [2.45, 4.46, 47.91], [-7.59, 12.25, 47.89], [-0.44, 1.38, 47.8], [-10.15, 8.89, 47.78], [-11.11, 10.98, 47.06], [-9.6, 12.71, 46.82], [0.09, 5.1, 46.66], [-1.69, 3.1, 46.67], [-9.24, 13.16, 44.59], [-11.77, 10.13, 44.6], [-2.05, 2.65, 44.44], [0.75, 5.94, 44.2], [1.71, 3.86, 43.48], [-7.99, 11.44, 43.46], [-0.05, 2.19, 43.37], [-9.42, 9.5, 43.35], [2.45, 4.46, 41.24], [-7.59, 12.25, 41.22], [-0.44, 1.38, 41.12], [-10.15, 8.89, 41.1], [-11.11, 10.98, 40.39], [-9.6, 12.71, 40.15], [0.09, 5.1, 39.98], [-1.69, 3.1, 39.99], [-9.24, 13.16, 37.92], [-11.77, 10.13, 37.92], [-2.05, 2.65, 37.76], [0.75, 5.94, 37.52], [1.71, 3.86, 36.8], [-7.99, 11.44, 36.79], [-0.05, 2.19, 36.69], [-9.42, 9.5, 36.67], [2.45, 4.46, 34.56], [-7.59, 12.25, 34.54], [-0.47, 1.38, 34.47], [-10.13, 8.86, 34.43], [-11.1, 10.99, 33.86], [-9.6, 12.69, 33.52], [0.11, 5.11, 33.17], [-1.7, 3.11, 33.39], [-9.2, 13.14, 31.3], [-11.64, 10.01, 31.43], [-1.93, 2.7, 31.14], [0.89, 6.05, 30.58], [1.51, 3.81, 30.88], [-7.99, 11.16, 30.74], [0.06, 2.11, 30.22], [-9.45, 9.46, 30.06], [-3.98, 9.51, 54.6], [-1.16, 7.19, 54.6], [-6.95, 6.2, 53.78], [-3.93, 3.72, 53.78], [-4.61, 5.98, 53.91], [-3.1, 7.7, 53.5], [-6.28, 10.2, 53.39], [-8.14, 8.19, 53.28], [-2.77, 8.12, 51.25], [-5.29, 5.09, 51.38], [-8.52, 7.67, 51.09], [-5.72, 10.97, 50.85], [-4.76, 8.89, 50.16], [-1.52, 6.41, 50.14], [-6.52, 7.22, 50.05], [-2.95, 4.46, 50.03], [-4.02, 9.5, 47.91], [-1.13, 7.22, 47.89], [-6.91, 6.41, 47.8], [-3.68, 3.86, 47.78], [-4.65, 5.95, 47.06], [-3.13, 7.68, 46.82], [-6.38, 10.13, 46.66], [-8.16, 8.13, 46.67], [-2.77, 8.12, 44.59], [-5.3, 5.1, 44.6], [-8.52, 7.68, 44.44], [-5.72, 10.98, 44.2], [-4.76, 8.89, 43.48], [-1.52, 6.41, 43.46], [-6.52, 7.22, 43.37], [-2.95, 4.46, 43.35], [-4.02, 9.5, 41.24], [-1.13, 7.22, 41.22], [-6.91, 6.41, 41.12], [-3.68, 3.86, 41.1], [-4.65, 5.95, 40.39], [-3.13, 7.68, 40.15], [-6.38, 10.13, 39.98], [-8.16, 8.13, 39.99], [-2.77, 8.12, 37.92], [-5.3, 5.1, 37.92], [-8.52, 7.68, 37.76], [-5.72, 10.98, 37.52], [-4.76, 8.89, 36.8], [-1.52, 6.41, 36.79], [-6.52, 7.22, 36.69], [-2.95, 4.46, 36.67], [-4.02, 9.5, 34.56], [-1.13, 7.22, 34.54], [-6.89, 6.39, 34.46], [-3.71, 3.88, 34.44], [-4.64, 5.96, 33.69], [-3.13, 7.7, 33.47], [-6.39, 10.1, 33.23], [-8.16, 8.08, 33.33], [-2.75, 8.23, 31.26], [-5.14, 5.13, 31.15], [-8.51, 7.64, 31.08], [-5.66, 10.87, 30.73], [-4.81, 8.73, 29.92], [-1.39, 6.34, 30.89], [-6.59, 7.1, 29.96], [-2.72, 4.58, 30.1]], "relaxed_positions_A": [[-6.02, 9.96, 6.84], [-7.44, 11.66, 7.62], [-10.32, 8.29, 8.53], [-8.17, 10.05, 10.72], [-5.29, 11.74, 11.56], [-8.13, 13.42, 12.41], [-5.98, 10.06, 14.45], [-7.45, 11.74, 15.3], [-10.29, 8.39, 16.15], [-8.13, 10.06, 18.18], [-5.29, 11.74, 19.03], [-8.13, 13.42, 19.88], [-5.98, 10.06, 21.91], [-7.44, 11.76, 22.72], [-10.3, 8.39, 23.61], [-8.14, 10.29, 25.68], [-5.02, 11.93, 26.78], [-8.19, 13.54, 27.62], [-1.71, 4.93, 6.84], [-3.13, 6.63, 7.62], [-1.69, 8.29, 8.53], [-3.86, 5.02, 10.72], [-0.98, 6.71, 11.56], [-3.82, 8.39, 12.41], [-1.66, 5.03, 14.45], [-3.14, 6.71, 15.3], [-1.66, 8.39, 16.15], [-3.82, 5.03, 18.18], [-0.98, 6.71, 19.03], [-3.82, 8.39, 19.88], [-1.66, 5.03, 21.91], [-3.13, 6.71, 22.79], [-1.67, 8.4, 23.63], [-3.83, 5.0, 25.81], [-1.13, 6.68, 26.46], [-3.81, 8.4, 27.72], [-6.02, 4.93, 6.84], [-7.44, 6.63, 7.62], [-6.0, 8.29, 8.53], [-3.86, 10.05, 10.72], [-5.29, 6.71, 11.56], [-8.13, 8.39, 12.41], [-5.98, 5.03, 14.45], [-7.45, 6.71, 15.3], [-5.98, 8.39, 16.15], [-3.82, 10.06, 18.18], [-5.29, 6.71, 19.03], [-8.13, 8.39, 19.88], [-5.98, 5.03, 21.91], [-7.43, 6.7, 22.83], [-5.99, 8.42, 23.65], [-3.78, 10.12, 25.96], [-5.22, 6.72, 26.64], [-7.7, 8.61, 27.26], [-10.33, 9.96, 6.84], [1.18, 1.6, 7.62], [2.62, 3.26, 8.53], [-12.48, 10.05, 10.72], [-9.61, 11.74, 11.56], [0.49, 3.35, 12.41], [-10.29, 10.06, 14.45], [1.17, 1.68, 15.3], [2.65, 3.35, 16.15], [-12.44, 10.06, 18.18], [-9.61, 11.74, 19.03], [0.49, 3.35, 19.88], [-10.29, 10.06, 21.91], [1.18, 1.68, 22.8], [2.64, 3.37, 23.63], [-12.46, 10.11, 25.85], [-9.6, 11.84, 26.79], [0.28, 3.49, 27.37], [2.6, 4.93, 6.84], [1.18, 6.63, 7.62], [-1.69, 3.26, 8.53], [0.46, 5.02, 10.72], [-0.98, 1.68, 11.56], [-3.82, 3.35, 12.41], [2.65, 5.03, 14.45], [1.17, 6.71, 15.3], [-1.66, 3.35, 16.15], [0.49, 5.03, 18.18], [-0.98, 1.68, 19.03], [-3.82, 3.35, 19.88], [2.65, 5.03, 21.91], [1.16, 6.71, 22.73], [-1.68, 3.35, 23.61], [0.39, 5.06, 25.58], [-1.06, 1.71, 26.55], [-4.04, 3.26, 27.45], [2.47, 4.47, 54.59], [-7.64, 12.22, 54.6], [-0.49, 1.16, 53.77], [-10.41, 8.75, 53.77], [-11.09, 11.0, 53.9], [-9.58, 12.73, 53.5], [0.17, 5.17, 53.38], [-1.68, 3.16, 53.28], [-9.26, 13.14, 51.25], [-11.78, 10.11, 51.37], [-2.07, 2.64, 51.08], [0.73, 5.94, 50.84], [1.69, 3.85, 50.15], [-8.0, 11.43, 50.13], [-0.06, 2.18, 50.04], [-9.43, 9.49, 50.02], [2.43, 4.46, 47.91], [-7.61, 12.25, 47.89], [-0.46, 1.37, 47.79], [-10.17, 8.88, 47.77], [-11.13, 10.97, 47.06], [-9.61, 12.7, 46.82], [0.08, 5.09, 46.65], [-1.71, 3.09, 46.66], [-9.25, 13.15, 44.59], [-11.79, 10.12, 44.59], [-2.06, 2.64, 44.43], [0.73, 5.94, 44.19], [1.69, 3.85, 43.47], [-8.0, 11.43, 43.46], [-0.06, 2.18, 43.36], [-9.43, 9.49, 43.34], [2.43, 4.46, 41.23], [-7.61, 12.25, 41.21], [-0.46, 1.37, 41.11], [-10.17, 8.88, 41.1], [-11.13, 10.97, 40.38], [-9.61, 12.7, 40.14], [0.08, 5.09, 39.98], [-1.71, 3.09, 39.98], [-9.25, 13.15, 37.91], [-11.79, 10.12, 37.92], [-2.06, 2.64, 37.75], [0.73, 5.94, 37.51], [1.69, 3.85, 36.79], [-8.0, 11.43, 36.78], [-0.06, 2.18, 36.69], [-9.43, 9.49, 36.67], [2.43, 4.46, 34.55], [-7.61, 12.25, 34.53], [-0.48, 1.37, 34.45], [-10.15, 8.86, 34.42], [-11.11, 10.99, 33.85], [-9.61, 12.69, 33.5], [0.11, 5.12, 33.16], [-1.7, 3.12, 33.39], [-9.2, 13.15, 31.28], [-11.62, 10.01, 31.43], [-1.92, 2.72, 31.13], [0.89, 6.05, 30.58], [1.51, 3.82, 30.86], [-7.99, 11.16, 30.72], [0.06, 2.1, 30.22], [-9.45, 9.46, 30.04], [-4.0, 9.5, 54.59], [-1.17, 7.19, 54.6], [-6.96, 6.2, 53.77], [-3.94, 3.72, 53.77], [-4.62, 5.97, 53.9], [-3.12, 7.7, 53.5], [-6.3, 10.2, 53.38], [-8.15, 8.19, 53.28], [-2.79, 8.11, 51.25], [-5.31, 5.08, 51.37], [-8.54, 7.67, 51.08], [-5.74, 10.97, 50.84], [-4.77, 8.88, 50.15], [-1.53, 6.4, 50.13], [-6.53, 7.21, 50.04], [-2.96, 4.46, 50.02], [-4.04, 9.49, 47.91], [-1.14, 7.21, 47.89], [-6.93, 6.4, 47.79], [-3.7, 3.85, 47.77], [-4.66, 5.94, 47.06], [-3.14, 7.67, 46.82], [-6.39, 10.12, 46.65], [-8.17, 8.12, 46.66], [-2.78, 8.12, 44.59], [-5.32, 5.09, 44.59], [-8.53, 7.67, 44.43], [-5.74, 10.97, 44.19], [-4.77, 8.88, 43.47], [-1.53, 6.4, 43.46], [-6.53, 7.21, 43.36], [-2.96, 4.46, 43.34], [-4.04, 9.49, 41.23], [-1.14, 7.21, 41.21], [-6.93, 6.4, 41.11], [-3.7, 3.85, 41.1], [-4.66, 5.94, 40.38], [-3.14, 7.67, 40.14], [-6.39, 10.12, 39.98], [-8.17, 8.12, 39.98], [-2.78, 8.12, 37.91], [-5.32, 5.09, 37.92], [-8.53, 7.67, 37.75], [-5.74, 10.97, 37.51], [-4.77, 8.88, 36.79], [-1.53, 6.4, 36.78], [-6.53, 7.21, 36.69], [-2.96, 4.46, 36.67], [-4.04, 9.49, 34.55], [-1.14, 7.21, 34.53], [-6.9, 6.39, 34.44], [-3.73, 3.87, 34.43], [-4.65, 5.96, 33.69], [-3.14, 7.7, 33.45], [-6.38, 10.11, 33.21], [-8.17, 8.09, 33.32], [-2.75, 8.24, 31.24], [-5.12, 5.13, 31.16], [-8.5, 7.65, 31.08], [-5.66, 10.88, 30.72], [-4.82, 8.75, 29.91], [-1.39, 6.35, 30.87], [-6.59, 7.09, 29.95], [-2.73, 4.59, 30.09]], "largest_force_eV_per_A": 0.036}, "run_times": ["structure search with the learned potential PET-MAD and D3 (218 atoms): 248 s on 16 vCPUs (Intel Xeon).", "r²SCAN+rVV10 potentials and edges of a bulk crystal in our DFT code, 2 runs (3 to 16 atoms): 11 to 14 s each on 16 vCPUs (AMD EPYC, Intel Xeon).", "HSE06 band edges of a bulk crystal in our DFT code, 2 runs (3 to 16 atoms): 12 s each on 16 vCPUs (AMD EPYC).", "r²SCAN+rVV10 relaxation of a slab in our DFT code, 3 runs (90 to 218 atoms): 184 to 1,341 s each on 16 vCPUs (AMD EPYC, Intel Xeon).", "r²SCAN+rVV10 single point of a slab in our DFT code, 3 runs (90 to 218 atoms): 104 to 462 s each on 16 vCPUs (AMD EPYC)."]}